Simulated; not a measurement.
{"property": "ideal shear strength", "host": "Ge", "host_structure": "diamond-cubic", "load": "shear on (1 1 1) along [1 1 -2]", "guest": "Ga on 1 of 16 Ge sites", "cell": "Ge15Ga", "series": ["The ideal strength of diamond-cubic Ge in shear on (1 1 1) along [1 1 -2], with a guest on 1 of 16 Ge sites", "The ideal strength of diamond-cubic Ge in shear on (1 1 1) along [1 1 -2], by its share of Ga on Ge sites"], "definition": "The crystal's (1 1 1) planes, whose normal is z, are sheared evenly towards [1 1 -2], which is x, with its atoms and the other five stresses relaxed. The guests form an ordered, neutral superlattice, whether or not so much would dissolve. Its planes of guests can set the peak, so a random solution's strength may be quite different. The ideal strength is the first peak of the true stress against the engineering strain, along a path that keeps the cell's periodicity and the symmetry that the load leaves. It is an upper bound for a crystal with no defects, and real ones usually fail far below it.", "method": "r²SCAN, PBEsol and RPBE each relaxed the crystal and followed its own path, in VASP 6.6.1 (a patched build), in a cell of 16 atoms with 216 k-points and Gaussian smearing of 0.1 eV. All values are from plane waves to 600 eV and the PAW datasets Ge_d_GW and Ga_h. Stresses were corrected for the basis's Pulay stress. An optimiser of ours relaxed whatever the load's symmetry leaves free, until what was left should change the stress by about 1% or 0.02 GPa, though a point, even the peak, can be some 6% high where the crystal is about to give way. The highest point was then nudged, within that symmetry, and relaxed again more tightly. A fall of under 2% or 0.1 GPa isn't counted as a peak. The peak is the highest calculated point, so its strain can be off by half a step, and its stress can be about 2% low. HSE06 is a single point at r²SCAN's peak, on 8 k-points. Its stress is the slope of its energy along that path, with r²SCAN's change to the finer mesh added, so it only estimates its own peak. The runs had no spin, and at the highest stress a start from parallel moments found no lower state. With no load, the cell was also relaxed from a shake, which found nothing over 0.015 eV lower. It was then relaxed with each unlike bond of the guest pulled open by 1 Å, which found nothing over 0.01 eV lower. The pure host's path, on its own usual k-mesh, was tested near its highest stress, and further back if it was unstable there. The test took the phonons by finite displacements (Phonopy), at the 16 wavevectors of a supercell of 32 atoms with 64 k-points, and long waves in every direction from the elastic constants under that stress. It misses instabilities at other wavevectors, and any that has healed by that strain. Wavevectors are in the conventional cell's reciprocal vectors. Gaps are those on the k-mesh. There is no spin–orbit coupling, zero-point motion or temperature.", "known_errors": "Values of this sort haven't been checked against measurements. In a sample of cases, a finer k-mesh with less smearing moved most peaks by under 1%, but several metals' by up to 7%. Where a curve pauses, the mesh can also decide whether that pause counts as the first peak, and so change the value severalfold. Single points in a second code, our DFT code, on the same structures gave most peak stresses within 2%, and all over 1 GPa within 6%. Where PBEsol's peak was estimated in the same way as HSE06's, as a test, it missed that functional's own by 1% at the median, but by over 10% in a few cases. With free carriers the first slope is less certain than the peak. On the finer mesh with less smearing it rose by 6% with B in Si, though it didn't move with Si in AlN.", "doubts": ["Some of these results are doubtful; see the notes after them."], "peak_stress_GPa": {"r2SCAN": 6.2, "PBEsol": 4.74, "RPBE": 4.91, "HSE06": 6.16}, "agreement": "The methods span 1.46 GPa, or 27% of their mean size.", "strain_at_the_peak_percent": {"r2SCAN": 28.0, "PBEsol": 24.5, "RPBE": 26.2}, "how_the_path_ends": {"r2SCAN, PBEsol and RPBE": "The stress passes through a smooth peak."}, "earlier_instability": "Whether a distortion that the path forbids sets in earlier wasn't tested. In r²SCAN, in the pure host, no tested phonon or long wave is clearly unstable at a strain of 24.5%, where the stress is 98% of its highest.", "pure_host_peak_stress_on_the_same_k_points_GPa": {"r2SCAN": 6.19, "PBEsol": 4.73, "RPBE": 4.94}, "change_from_the_pure_host_percent": {"r2SCAN": 0.1, "PBEsol": 0.2, "RPBE": -0.6}, "agreement_on_the_change": "Every method is within 2 percentage points of zero.", "unstrained_crystal": {"space_group": "F-43m (216)", "conventional_cell_to_which_the_indices_refer_as_a_mean_over_the_supercell": {"r2SCAN": {"a_ang": 5.682}, "PBEsol": {"a_ang": 5.675}, "RPBE": {"a_ang": 5.814}}, "volume_that_the_guest_adds_good_to_about_1_r2SCAN_ang3": 0.2, "structure_r2SCAN": {"cell_ang": [[-2.32, 4.018, 6.561], [-2.32, -4.018, 6.561], [4.639, 0.0, 6.561]], "atoms_ang": ["Ge 0.000 0.000 2.431", "Ge 2.299 0.000 3.295", "Ge 2.347 0.000 5.751", "Ge -1.150 -1.991 3.295", "Ge -1.174 -2.033 5.751", "Ge 1.150 -1.991 6.547", "Ge 1.164 -2.015 9.019", "Ge -1.150 1.991 3.295", "Ge -1.174 2.033 5.751", "Ge 1.150 1.991 6.547", "Ge 1.164 2.015 9.019", "Ge -2.299 0.000 6.547", "Ge -2.327 0.000 9.019", "Ge 0.000 0.000 9.842", "Ge 0.000 0.000 12.310", "Ga 0.000 0.000 0.000"]}}, "path_r2SCAN": {"columns": ["strain_percent", "stress_GPa", "energy_meV_per_atom", "volume_change_percent", "strain_along_z_percent", "the_Ge–Ga_bond_that_stretches_most_ang", "gap_eV"], "rows": ["0.0 | 0.0 | 0.0 | 0.0 | 0.0 | 2.431 | 0.0", "1.4 | 0.48 | 0.5 | 0.0 | 0.0 | 2.432 | 0.0", "3.5 | 1.23 | 3.1 | 0.0 | -0.1 | 2.436 | 0.0", "7.0 | 2.35 | 12.2 | 0.0 | 0.0 | 2.441 | 0.0", "10.5 | 3.44 | 27.0 | -0.1 | 0.0 | 2.45 | 0.0", "14.0 | 4.39 | 47.1 | -0.2 | 0.0 | 2.459 | 0.0", "17.5 | 5.21 | 71.9 | -0.4 | 0.0 | 2.469 | 0.0", "21.0 | 5.78 | 100.5 | -0.6 | 0.0 | 2.483 | 0.0", "24.5 | 6.11 | 131.5 | -1.0 | 0.0 | 2.501 | 0.0", "28.0 | 6.2 | 163.5 | -1.4 | -0.1 | 2.517 | 0.0", "31.5 | 6.16 | 195.8 | -1.9 | -0.3 | 2.535 | 0.0", "35.0 | 5.98 | 227.6 | -2.6 | -0.3 | 2.552 | 0.0"]}, "path_PBEsol_strain_percent_and_stress_GPa": "0.0 0.0; 1.4 0.42; 3.5 1.08; 7.0 2.06; 10.5 3.0; 14.0 3.79; 17.5 4.35; 21.0 4.67; 24.5 4.74; 28.0 4.67; 31.5 4.47", "path_RPBE_strain_percent_and_stress_GPa": "0.0 0.0; 1.4 0.39; 3.5 0.99; 7.0 1.92; 10.5 2.8; 14.0 3.57; 17.5 4.17; 21.0 4.6; 24.5 4.88; 26.2 4.91; 28.0 4.88; 31.5 4.71", "at_the_highest_stress_r2SCAN": {"space_group": "Cm (8)", "stresses_xx_yy_zz_yz_xz_xy_GPa_tension_positive": [0.03, 0.03, 0.03, 0.0, 6.2, 0.0], "bonds_in_the_cell_with_their_lengths_unstrained_and_here_ang": ["1 Ge–Ga: 2.43 to 2.52", "1 Ge–Ga: 2.43 to 2.51", "4 Ge–Ge: 2.46 to 2.53", "2 Ge–Ge: 2.47 to 2.54", "3 Ge–Ge: 2.47 to 2.53", "3 Ge–Ge: 2.47 to 2.52", "2 Ge–Ge: 2.46 to 2.49", "2 more sets", "2 Ge–Ge: 2.46 to 2.45", "2 Ge–Ga: 2.43 to 2.42", "2 Ge–Ge: 2.46 to 2.42"], "structure": {"cell_ang": [[-0.366, 4.177, 6.555], [-0.366, -4.177, 6.555], [6.244, 0.0, 6.555]], "atoms_ang": ["Ge 0.769 0.000 2.402", "Ge 3.090 0.000 3.305", "Ge 3.875 0.000 5.666", "Ge -0.206 -2.062 3.312", "Ge 0.507 -2.083 5.741", "Ge 2.899 -2.061 6.571", "Ge 3.672 -2.081 8.975", "Ge -0.206 2.062 3.312", "Ge 0.507 2.083 5.741", "Ge 2.899 2.061 6.571", "Ge 3.672 2.081 8.975", "Ge -0.401 0.000 6.582", "Ge 0.337 0.000 9.011", "Ge 2.713 0.000 9.866", "Ge 3.449 0.000 12.278", "Ga -0.021 0.000 0.013"]}}, "gaps_there_on_HSE06's_mesh_eV": {"HSE06": 0.0, "r2SCAN": 0.0}, "notes_on_the_results": {"doubts": ["HSE06's estimate is rough, since on its coarser k-mesh the same estimate of r²SCAN's own stress is 32% off."]}, "run_times": ["r²SCAN relaxation of the crystal, in VASP, 2 runs (2 atoms): 35 to 154 s each on 16 vCPUs (AMD EPYC).", "r²SCAN relaxations of the crystal with its guest, in VASP (16 atoms): 7,299 s on 32 vCPUs (AMD EPYC).", "r²SCAN relaxation of the crystal, in VASP (16 atoms): 10,653 s on 32 vCPUs (AMD EPYC).", "r²SCAN relaxations along the path, in VASP, 12 runs (16 atoms): 1,589 to 6,772 s each on 32 vCPUs (AMD EPYC, Intel Xeon).", "r²SCAN relaxations along the path, in VASP, 7 runs (2 atoms): 726 to 1,581 s each on 16 vCPUs (AMD EPYC, Intel Xeon).", "r²SCAN phonons and stiffness of the unstrained crystal, in VASP (32 atoms): 3,230 s on 32 vCPUs (AMD EPYC).", "r²SCAN phonons and stiffness of the strained crystal, in VASP (32 atoms): 5,854 s on 32 vCPUs (Intel Xeon).", "r²SCAN single point at the peak, and a trial of moments, in VASP (16 atoms): 3,868 s on 32 vCPUs (AMD EPYC).", "HSE06 single point at the peak, in VASP (16 atoms): 2,951 s on 32 vCPUs (AMD EPYC).", "r²SCAN single point at the peak, in VASP (16 atoms): 297 s on 32 vCPUs (AMD EPYC).", "PBEsol relaxation of the crystal, in VASP (16 atoms): 423 s on 32 vCPUs (AMD EPYC).", "PBEsol relaxations along the path, in VASP, 7 runs (16 atoms): 1,251 to 3,448 s each on 32 vCPUs (AMD EPYC, Intel Xeon).", "PBEsol relaxation of the crystal, in VASP (2 atoms): 47 s on 16 vCPUs (AMD EPYC).", "PBEsol relaxations along the path, in VASP (2 atoms): 526 s on 16 vCPUs (AMD EPYC).", "RPBE relaxation of the crystal, in VASP (16 atoms): 1,278 s on 32 vCPUs (AMD EPYC).", "RPBE relaxations along the path, in VASP, 9 runs (16 atoms): 1,314 to 6,752 s each on 32 vCPUs (AMD EPYC, Intel Xeon).", "RPBE relaxation of the crystal, in VASP (2 atoms): 286 s on 16 vCPUs (AMD EPYC).", "RPBE relaxations along the path, in VASP (2 atoms): 551 s on 16 vCPUs (AMD EPYC)."]}